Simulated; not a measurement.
{"formula": "Pb6Sb2O13", "space_group": "Imm2", "property": "effective masses", "method": {"name": "r²SCAN without spin–orbit coupling or phonons, as the bare bands' conductivity masses, averaged over each edge's carriers at 300 K", "program": "The DFT code and BoltzTraP2 26.3.1", "known_error": "We have no test on bands as narrow as its holes', whose masses depend strongly on the functional, and whose real carriers often hop as small polarons, while in our tests the electrons' masses of 12 semiconductors were 8% off HSE06's."}, "notes": ["A carrier's mass is the harmonic mean over directions.", "The distance to the next band is the least at one k-point, among the states within 0.1 eV of the edge.", "Spin–orbit coupling on its heavy atoms can change the masses markedly.", "Coordinates of k are in the reciprocal axes of the conventional cell.", "The remaining notes are on the crystal's structure and ground state.", "The gap in r²SCAN is typically 20 to 30% too narrow, by our tests."], "values": {"electron_mass_mₑ": 0.4, "electron_masses_by_direction_mₑ": {"along a": 0.35, "along c": 0.41, "along b": 0.44}, "electron_density_of_states_mass_mₑ": 0.39, "effective_density_of_conduction_states_at_300_K_per_cm3": 6.1e+18, "conduction_bottom_at": "Γ", "distance_to_the_next_conduction_band_eV": 0.77, "hole_mass_mₑ": 4.1, "hole_masses_by_direction_mₑ": {"along a": 1.9, "along c": 9.8, "along b": 10}, "hole_density_of_states_mass_mₑ": 9.3, "effective_density_of_valence_states_at_300_K_per_cm3": 7.1e+20, "valence_top_at": "near k = (0.58, 0.04, 0.03)", "distance_to_the_next_valence_band_eV": 0.0}, "structure": {"cell": {"a": 7.583, "b": 7.647, "c": 10.816}, "sites": [["Pb", "4c", 0.2499, 0, 0], ["Pb", "4c", 0.2528, 0, 0.4992], ["Pb", "4d", 0, 0.2466, 0.7467], ["Sb", "4d", 0, 0.2506, 0.2513], ["O", "2a", 0, 0, 0.3094], ["O", "2a", 0, 0, 0.6165], ["O", "2a", 0, 0, 0.9081], ["O", "2b", 0, 0.5, 0.1942], ["O", "2b", 0, 0.5, 0.589], ["O", "8e", 0.1893, 0.2866, 0.3743], ["O", "8e", 0.192, 0.2149, 0.1283]], "relaxed_in": "r²SCAN", "starting_structure": "a guess, made by putting other elements into another crystal's structure, and relaxing or resizing it with learned potentials"}, "ground_state": {"method": "r²SCAN", "program": "dft", "energy_above_hull_meV_per_atom": 0, "magnetic_order": "none"}, "run_times": {"this_property": ["r²SCAN single point with band energies, 6 runs (21 atoms, 3×3×3 k-mesh): from 12 s (bands at 35 k-points) to 2.5 min (bands at 320 k-points) on 16 vCPUs (Intel Xeon), summing to 6.6 min.", "r²SCAN single point with band energies (21 atoms, 3×3×3 k-mesh, bands at 1 k-point): 14 s on 4 vCPUs (Intel Xeon).", "BoltzTraP2, band interpolation and Boltzmann transport (21 atoms, 5 bands, 539 irreducible k-points): 16 s on 4 vCPUs (Intel Xeon).", "Together these used 1.8 vCPU-hours."]}}